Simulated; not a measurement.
{"material": "I-42d CuInS₂(110) on P31c Si₃N₄(10-10)", "family": "junctions of semiconductors and insulators", "design": {"substrate": "Si3N4 P31c", "film": "CuInS2", "fit": 1}, "method": "One abrupt interface between two stoichiometric slabs in vacuum, at 0 K, with the film strained to the substrate. Indices are on the axes of each space group's standard setting. Each crystal was relaxed beforehand in r²SCAN+rVV10 in VASP. The learned potential PET-MAD ranked its faces and endings, and with D3 chose the arrangement, and but for magnetic metals and some other magnets set the film's thinning and inner displacements and each slab's far face, which DFT holds as they are. r²SCAN+rVV10 in our DFT code (PAW, 480 eV, dipole correction) relaxed up to 6 Å on each side of the interface, and the same atoms of each slab alone, for up to three pairs of endings. The values are those of the pair with the highest work of separation less the cost of its two cuts, which is the potential's less what the bare slabs gain in DFT. Band edges are those of the unstrained bulk crystals in HSE06, plus any spin–orbit shift from r²SCAN in VASP, lined up by the atoms' potentials in each slab's middle, and followed to the interface along any field there.", "check_against_measurements": {"summary": "The valence offsets were compared with published measurements on 103 pairs, whatever face was measured, and the conduction offsets on 40, many of them derived from measured gaps. They were 0.91 and 0.93 eV off (root mean square). Half of the valence offsets were within 0.38 eV, but 19 missed by over 1 eV, and the worst by 3.9 eV. Sorted afterwards, those with a face that is said to be made neutral by a partly filled plane, or with a warning of a field, did no better than predicting no change, and those with a gap of over 6 eV were about 1.2 eV off. The work and the dipole are unchecked. About a fifth of the library was added after this comparison: most of its magnets, ordered alloys and semimetals, every crystal of over 24 atoms, and those with Pr, Nd or a noble gas.", "properties": {"valence offset": {"bar": "missed, with a mean error in a change of 0.92 eV, against a bar of 0.35 and 1.76 for predicting no change", "least_change_taken_as_resolved": "0.95 eV"}, "conduction offset": {"bar": "missed, with a mean error in a change of 0.70 eV, against a bar of 0.35 and 1.42 for predicting no change", "least_change_taken_as_resolved": "0.95 eV"}}}, "known_limit": "Our DFT code often warns that a k-mesh, which is shifted off Γ, lacks the crystal's symmetry. For 107 bulk crystals with that warning, the HSE06 gaps were within 0.1 eV of VASP's. Its effect on the slabs is untested.", "warnings": ["Only those faces of Si₃N₄ that have small cells were tried, so it may have one of lower energy.", "Nothing tests how far the two crystals would react in time, or whether this interface could be grown. Other faces, endings or oxygen contents can give very different values."], "caution": "Some of these results are doubtful; see the notes after them.", "substrate": {"formula": "Si3N4", "space_group": "P31c", "lattice_lengths_A": [7.744, 7.744, 5.614], "face": "(10-10)", "cells_in_the_ending": 1, "outer_planes_before_relaxing": "Si, SiN at 0.7 Å, N₄ at 1.2 Å, Si at 1.7 Å (the cut goes through a plane of Si₂, and leaves it partly filled, with Si)", "on_the_relaxed_bare_face": "each element's outermost atom lies at a depth of 0.0 Å for Si and 0.1 Å for N", "hse06_gap_eV": 6.14, "r2scan_rvv10_gap_without_spin_orbit_coupling_eV": 5.31, "spin_orbit_coupling_included": false, "bare_ionisation_energy_eV": 6.66, "bare_electron_affinity_eV": 0.52}, "film": {"formula": "CuInS2", "space_group": "I-42d", "lattice_lengths_A": [5.497, 5.497, 11.102], "face": "(110)", "cells_in_the_ending": 1, "outer_planes_before_relaxing": "CuInS₂, CuInS₂ at 2.1 Å", "on_the_relaxed_bare_face": "each element's outermost atom lies at a depth of 0.0 Å for S, 0.7 Å for In and 0.8 Å for Cu", "note": "The lattice lengths are the unstrained crystal's, and the bare levels the strained film's.", "hse06_gap_eV": 1.19, "r2scan_rvv10_gap_without_spin_orbit_coupling_eV": 0.36, "spin_orbit_coupling_included": true, "bare_ionisation_energy_eV": 5.82, "bare_electron_affinity_eV": 4.64}, "fit": "2 cells of CuInS₂(110) on 2 of Si₃N₄(10-10), with [1-10] along [1-210], in 86.9 Å² and 264 atoms; the film is strained by +1.1% and −0.4% in the plane and −0.4% along its normal", "values": {"valence_offset_eV": 1.68, "conduction_offset_eV": -3.27, "work_of_separation_J_per_m2": 1.68, "shortest_distance_across_A": 2.06, "interface_dipole_eV": 0.84, "alignment": "straddling (type I), with the lower conduction edge in CuInS₂ and the higher valence edge in CuInS₂"}, "standard_errors": {}, "definitions": {"valence_offset_eV": "The film's valence edge less the substrate's.", "conduction_offset_eV": "The film's conduction edge less the substrate's.", "work_of_separation_J_per_m2": "The energy to part the interface into two relaxed slabs, with the film still strained.", "shortest_distance_across_A": "The shortest distance between an atom of the substrate and one of the film.", "interface_dipole_eV": "How far joining raises the film's levels against the substrate's, from where a common vacuum level puts them."}, "search": ["the learned potential PET-MAD, with D3's dispersion, relaxed 64 placings of 2 pairs of endings, and has a work of separation of 1.75 J/m² for this one", "Si₃N₄ ends, before relaxing and in one cell of its face, in Si, SiN at 0.7 Å, N₄ at 1.2 Å, Si at 1.7 Å (the cut goes through a plane of Si₂, and leaves it partly filled, with Si)", "CuInS₂ ends, before relaxing and in one cell of its face, in CuInS₂, CuInS₂ at 2.1 Å"], "other_endings": ["in the same DFT with Si₃N₄ ending in N₂, Si₂N at 0.5 Å, Si at 1.1 Å, Si at 1.7 Å (the cut goes through a plane of N₄, and leaves it partly filled, with N₂), which ranks 0.51 J/m² behind: valence offset +1.74 eV, conduction offset −3.22 eV, dipole −0.87 eV and work of separation 1.40 J/m², with a bare ionisation energy of 8.43 eV for Si₃N₄ and Cu–N nearest across (its joined cell's furthest atom, of In, moved 1.92 Å; less sure, for a rearranged joined cell, a rearranged bare slab and the start of a reaction or of mixing)"], "bonding": "shortest distance across 2.06 Å (S–Si, the film's atom first); contacts within 1.17 times their covalent radii and 0.7 Å of both atoms' shortest: S–Si 2.3 per nm² at 2.06–2.09 Å, In–N 3.5 per nm² at 2.09–2.18 Å", "structure": {"cell_A": [[0.0, 7.744, 0.0], [-11.227, 0.0, 0.0], [0.0, 0.0, 56.0]], "symbols": "Si Si N N N N N Si Si Si Si N N N N N N Si Si Si Si N N N N N Si Si Si Si N N N N N Si Si Si Si N N N N N N Si Si Si Si N N N N N Si Si Si Si N N N N N Si Si Si Si N N N N N N Si Si Si Si N N N N N Si Si Si Si N N N N N Si Si Si Si N N N N N N Si Si Si Si N N N N N Si Si Si Si N N N N N Si Si Si Si N N N N N N Si Si Si Si N N N N N Si Si Si Si N N N N N Si Si Si Si N N N N N N Si Si Si Si N N N N N Si Si S Cu In S S Cu In S S Cu In S S Cu In S S Cu In S S Cu In S S Cu In S S Cu In S S Cu In S S Cu In S S Cu In S S Cu In S S Cu In S S Cu In S S Cu In S S Cu In S S Cu In S S Cu In S S Cu In S S Cu In S S Cu In S S Cu In S S Cu In S S Cu In S", "substrate_atoms": 168, "positions_from_the_learned_potential_A": [[-0.04, 0.75, 6.94], [-2.97, 2.34, 7.56], [-4.02, 1.05, 7.08], [-1.34, 1.63, 7.41], [-3.43, 3.83, 7.21], [-5.53, 6.88, 7.43], [-2.66, 6.31, 7.78], [-3.93, 7.31, 8.04], [-1.16, 6.42, 8.55], [-1.21, 1.58, 9.23], [-2.96, 4.72, 8.53], [-1.27, 4.86, 9.22], [-2.72, 2.3, 9.38], [-4.03, 7.73, 9.71], [-1.15, 7.7, 9.72], [-5.45, 2.43, 9.72], [-4.15, 4.97, 9.84], [-0.03, 4.11, 10.15], [-4.01, 1.61, 10.24], [-4.0, 6.41, 10.79], [-1.17, 7.4, 11.39], [-5.39, 6.51, 11.81], [-2.6, 6.5, 11.79], [-0.32, 3.87, 11.89], [-4.08, 1.69, 11.96], [-1.28, 1.16, 12.27], [-0.0, 2.3, 12.54], [-0.0, 5.22, 12.92], [-2.81, 1.35, 13.09], [-2.81, 6.17, 13.47], [-4.08, 5.03, 13.74], [-1.28, 5.56, 14.05], [-3.12, 7.74, 14.12], [-5.4, 2.66, 14.22], [-2.59, 2.63, 14.24], [-3.97, 3.56, 14.66], [-1.17, 2.56, 15.24], [-1.17, 5.5, 15.78], [-2.81, 0.22, 15.81], [-1.28, 1.03, 16.05], [-2.59, 6.32, 16.34], [-3.97, 3.87, 16.36], [-1.16, 3.87, 16.36], [-5.4, 6.32, 16.38], [-4.08, 1.03, 16.66], [-0.0, 0.22, 16.91], [-3.97, 5.5, 16.93], [-3.97, 2.56, 17.48], [-1.17, 3.56, 18.06], [-5.4, 2.63, 18.47], [-2.59, 2.66, 18.49], [-0.32, 0.0, 18.59], [-4.08, 5.56, 18.67], [-1.28, 5.03, 18.97], [-0.0, 6.17, 19.24], [-0.0, 1.35, 19.63], [-2.81, 5.22, 19.79], [-2.81, 2.3, 20.18], [-4.08, 1.16, 20.45], [-1.25, 1.72, 20.77], [-3.13, 3.88, 20.84], [-5.4, 6.5, 20.92], [-2.57, 6.5, 20.93], [-3.97, 7.4, 21.33], [-1.17, 6.43, 21.94], [-1.2, 1.63, 22.5], [-2.85, 4.1, 22.55], [-1.31, 4.93, 22.83], [-2.63, 2.44, 23.0], [-3.96, 7.7, 22.99], [-1.17, 0.0, 23.05], [-5.52, 2.34, 23.34], [-4.04, 4.88, 23.51], [-0.05, 4.26, 23.83], [-3.98, 1.57, 23.53], [-3.95, 6.46, 24.22], [-1.18, 7.37, 24.75], [-5.51, 6.26, 24.93], [-2.73, 6.89, 25.32], [-0.35, 3.86, 25.49], [-4.13, 1.57, 25.25], [-1.29, 1.1, 25.71], [-0.1, 2.22, 25.36], [-2.96, 0.7, 26.14], [-5.66, 0.75, 6.94], [-8.59, 2.34, 7.56], [-9.63, 1.05, 7.08], [-6.95, 1.63, 7.41], [-9.04, 3.83, 7.21], [-11.15, 6.88, 7.43], [-8.28, 6.31, 7.78], [-9.55, 7.31, 8.04], [-6.77, 6.42, 8.55], [-6.82, 1.58, 9.23], [-8.57, 4.72, 8.53], [-6.88, 4.86, 9.22], [-8.33, 2.3, 9.38], [-9.64, 7.73, 9.71], [-6.77, 7.7, 9.72], [-11.06, 2.43, 9.72], [-9.76, 4.97, 9.84], [-5.64, 4.11, 10.15], [-9.63, 1.61, 10.24], [-9.61, 6.41, 10.79], [-6.79, 7.4, 11.39], [-11.0, 6.51, 11.81], [-8.21, 6.5, 11.79], [-5.93, 3.87, 11.89], [-9.7, 1.69, 11.96], [-6.89, 1.16, 12.27], [-5.61, 2.3, 12.54], [-5.61, 5.22, 12.92], [-8.42, 1.35, 13.09], [-8.42, 6.17, 13.47], [-9.7, 5.03, 13.74], [-6.89, 5.56, 14.05], [-8.74, 7.74, 14.12], [-11.01, 2.66, 14.22], [-8.2, 2.63, 14.24], [-9.59, 3.56, 14.66], [-6.78, 2.56, 15.24], [-6.78, 5.5, 15.78], [-8.42, 0.22, 15.81], [-6.89, 1.03, 16.05], [-8.2, 6.32, 16.34], [-9.58, 3.87, 16.36], [-6.78, 3.87, 16.36], [-11.01, 6.32, 16.38], [-9.7, 1.03, 16.66], [-5.61, 0.22, 16.91], [-9.59, 5.5, 16.93], [-9.59, 2.56, 17.48], [-6.78, 3.56, 18.06], [-11.01, 2.63, 18.47], [-8.2, 2.66, 18.49], [-5.93, 0.0, 18.59], [-9.7, 5.56, 18.67], [-6.89, 5.03, 18.97], [-5.61, 6.17, 19.24], [-5.61, 1.35, 19.63], [-8.42, 5.22, 19.79], [-8.42, 2.3, 20.18], [-9.7, 1.16, 20.45], [-6.87, 1.72, 20.76], [-8.73, 3.88, 20.85], [-11.01, 6.51, 20.93], [-8.2, 6.5, 20.92], [-9.59, 7.41, 21.33], [-6.79, 6.43, 21.92], [-6.81, 1.63, 22.48], [-8.41, 4.11, 22.55], [-6.93, 4.97, 22.87], [-8.25, 2.45, 23.01], [-9.63, 7.73, 23.0], [-6.83, 7.74, 23.01], [-11.14, 2.45, 23.38], [-9.69, 4.9, 23.44], [-5.7, 4.68, 24.12], [-9.59, 1.6, 23.57], [-9.63, 6.45, 24.2], [-6.8, 7.29, 24.68], [-11.05, 6.47, 25.12], [-8.34, 6.81, 25.26], [-6.14, 3.73, 25.47], [-9.72, 1.57, 25.29], [-6.88, 1.0, 25.66], [-5.75, 2.15, 25.14], [-8.53, 0.62, 26.07], [-6.14, 6.39, 48.93], [-1.59, 4.4, 48.27], [-1.51, 0.36, 48.32], [-0.47, 6.12, 49.06], [-9.04, 0.37, 47.01], [-10.58, 6.32, 47.09], [-4.72, 6.37, 46.93], [-9.01, 4.57, 46.79], [-0.56, 6.4, 45.11], [-7.55, 4.38, 45.01], [-1.96, 4.35, 45.0], [-6.14, 6.2, 44.87], [-8.96, 4.25, 43.17], [-10.37, 2.43, 43.06], [-10.37, 6.3, 43.06], [-8.96, 0.61, 42.95], [-6.16, 6.42, 41.24], [-1.95, 4.37, 41.12], [-7.56, 4.37, 41.12], [-0.54, 6.19, 41.01], [-8.96, 0.38, 39.3], [-10.37, 6.3, 39.19], [-10.37, 2.43, 39.19], [-8.96, 4.48, 39.08], [-0.54, 6.42, 37.37], [-7.56, 4.37, 37.25], [-1.95, 4.37, 37.25], [-6.16, 6.19, 37.14], [-8.96, 4.25, 35.43], [-10.37, 2.43, 35.32], [-10.37, 6.3, 35.32], [-8.96, 0.61, 35.21], [-6.16, 6.42, 33.5], [-1.95, 4.37, 33.38], [-7.56, 4.37, 33.38], [-0.54, 6.19, 33.27], [-9.03, 0.38, 31.6], [-10.49, 6.33, 31.26], [-10.41, 2.43, 31.43], [-9.06, 4.51, 31.42], [-0.52, 6.12, 29.29], [-7.71, 4.45, 29.59], [-2.15, 4.23, 29.45], [-6.21, 6.3, 29.58], [-8.79, 4.22, 27.6], [-9.93, 2.51, 28.32], [-10.92, 5.32, 26.95], [-9.23, 0.35, 28.02], [-0.53, 2.52, 48.93], [-7.2, 0.52, 48.27], [-7.12, 4.24, 48.32], [-6.08, 2.25, 49.06], [-3.43, 4.24, 47.01], [-4.97, 2.45, 47.09], [-10.33, 2.5, 46.93], [-3.4, 0.69, 46.79], [-6.17, 2.53, 45.11], [-1.93, 0.51, 45.01], [-7.58, 0.48, 45.0], [-0.53, 2.33, 44.87], [-3.35, 0.38, 43.17], [-4.75, 6.3, 43.06], [-4.75, 2.43, 43.06], [-3.35, 4.48, 42.95], [-0.54, 2.54, 41.24], [-7.56, 0.49, 41.12], [-1.95, 0.49, 41.12], [-6.16, 2.32, 41.01], [-3.35, 4.25, 39.3], [-4.75, 2.43, 39.19], [-4.75, 6.3, 39.19], [-3.35, 0.61, 39.08], [-6.16, 2.54, 37.37], [-1.95, 0.49, 37.25], [-7.56, 0.49, 37.25], [-0.54, 2.32, 37.14], [-3.35, 0.38, 35.43], [-4.75, 6.3, 35.32], [-4.75, 2.43, 35.32], [-3.35, 4.48, 35.21], [-0.54, 2.54, 33.5], [-7.56, 0.49, 33.38], [-1.95, 0.49, 33.38], [-6.16, 2.32, 33.27], [-3.35, 4.22, 31.61], [-4.72, 2.38, 31.45], [-4.67, 6.29, 31.53], [-3.29, 0.58, 31.34], [-6.12, 2.71, 29.66], [-1.86, 0.19, 29.41], [-7.45, 0.69, 29.68], [-0.64, 2.22, 29.42], [-3.61, 0.72, 28.09], [-4.4, 6.37, 28.14], [-6.01, 4.17, 27.5], [-3.49, 4.48, 27.44]], "relaxed_positions_A": [[-0.04, 0.75, 6.94], [-2.97, 2.34, 7.56], [-4.02, 1.05, 7.08], [-1.34, 1.63, 7.41], [-3.43, 3.83, 7.21], [-5.53, 6.88, 7.43], [-2.66, 6.31, 7.78], [-3.93, 7.31, 8.04], [-1.16, 6.42, 8.55], [-1.21, 1.58, 9.23], [-2.96, 4.72, 8.53], [-1.27, 4.86, 9.22], [-2.72, 2.3, 9.38], [-4.03, 7.73, 9.71], [-1.15, 7.7, 9.72], [-5.45, 2.43, 9.72], [-4.15, 4.97, 9.84], [-0.03, 4.11, 10.15], [-4.01, 1.61, 10.24], [-4.0, 6.41, 10.79], [-1.17, 7.4, 11.39], [-5.39, 6.51, 11.81], [-2.6, 6.5, 11.79], [-0.32, 3.87, 11.89], [-4.08, 1.69, 11.96], [-1.28, 1.16, 12.27], [-0.0, 2.3, 12.54], [-0.0, 5.22, 12.92], [-2.81, 1.35, 13.09], [-2.81, 6.17, 13.47], [-4.08, 5.03, 13.74], [-1.28, 5.56, 14.05], [-3.12, 7.74, 14.12], [-5.4, 2.66, 14.22], [-2.59, 2.63, 14.24], [-3.97, 3.56, 14.66], [-1.17, 2.56, 15.24], [-1.17, 5.5, 15.78], [-2.81, 0.22, 15.81], [-1.28, 1.03, 16.05], [-2.59, 6.32, 16.34], [-3.97, 3.87, 16.36], [-1.16, 3.87, 16.36], [-5.4, 6.32, 16.38], [-4.08, 1.03, 16.66], [-0.0, 0.22, 16.91], [-3.97, 5.5, 16.93], [-3.97, 2.56, 17.48], [-1.17, 3.56, 18.06], [-5.4, 2.63, 18.47], [-2.59, 2.66, 18.49], [-0.32, 0.0, 18.59], [-4.08, 5.56, 18.67], [-1.28, 5.03, 18.97], [-0.0, 6.17, 19.24], [-0.0, 1.35, 19.63], [-2.81, 5.22, 19.79], [-2.81, 2.3, 20.18], [-4.08, 1.16, 20.45], [-1.25, 1.72, 20.77], [-3.12, 3.88, 20.84], [-5.4, 6.51, 20.92], [-2.58, 6.5, 20.93], [-3.98, 7.4, 21.33], [-1.17, 6.43, 21.95], [-1.2, 1.63, 22.51], [-2.85, 4.1, 22.55], [-1.31, 4.93, 22.84], [-2.63, 2.45, 23.0], [-3.96, 7.7, 23.0], [-1.17, 0.01, 23.06], [-5.52, 2.34, 23.35], [-4.05, 4.88, 23.5], [-0.05, 4.29, 23.87], [-3.98, 1.57, 23.54], [-3.96, 6.46, 24.22], [-1.18, 7.37, 24.76], [-5.51, 6.26, 24.93], [-2.73, 6.89, 25.32], [-0.34, 3.86, 25.53], [-4.13, 1.56, 25.26], [-1.29, 1.09, 25.72], [-0.09, 2.22, 25.38], [-2.95, 0.7, 26.16], [-5.66, 0.75, 6.94], [-8.59, 2.34, 7.56], [-9.63, 1.05, 7.08], [-6.95, 1.63, 7.41], [-9.04, 3.83, 7.21], [-11.15, 6.88, 7.43], [-8.28, 6.31, 7.78], [-9.55, 7.31, 8.04], [-6.77, 6.42, 8.55], [-6.82, 1.58, 9.23], [-8.57, 4.72, 8.53], [-6.88, 4.86, 9.22], [-8.33, 2.3, 9.38], [-9.64, 7.73, 9.71], [-6.77, 7.7, 9.72], [-11.06, 2.43, 9.72], [-9.76, 4.97, 9.84], [-5.64, 4.11, 10.15], [-9.63, 1.61, 10.24], [-9.61, 6.41, 10.79], [-6.79, 7.4, 11.39], [-11.0, 6.51, 11.81], [-8.21, 6.5, 11.79], [-5.93, 3.87, 11.89], [-9.7, 1.69, 11.96], [-6.89, 1.16, 12.27], [-5.61, 2.3, 12.54], [-5.61, 5.22, 12.92], [-8.42, 1.35, 13.09], [-8.42, 6.17, 13.47], [-9.7, 5.03, 13.74], [-6.89, 5.56, 14.05], [-8.74, 7.74, 14.12], [-11.01, 2.66, 14.22], [-8.2, 2.63, 14.24], [-9.59, 3.56, 14.66], [-6.78, 2.56, 15.24], [-6.78, 5.5, 15.78], [-8.42, 0.22, 15.81], [-6.89, 1.03, 16.05], [-8.2, 6.32, 16.34], [-9.58, 3.87, 16.36], [-6.78, 3.87, 16.36], [-11.01, 6.32, 16.38], [-9.7, 1.03, 16.66], [-5.61, 0.22, 16.91], [-9.59, 5.5, 16.93], [-9.59, 2.56, 17.48], [-6.78, 3.56, 18.06], [-11.01, 2.63, 18.47], [-8.2, 2.66, 18.49], [-5.93, 0.0, 18.59], [-9.7, 5.56, 18.67], [-6.89, 5.03, 18.97], [-5.61, 6.17, 19.24], [-5.61, 1.35, 19.63], [-8.42, 5.22, 19.79], [-8.42, 2.3, 20.18], [-9.7, 1.16, 20.45], [-6.87, 1.72, 20.76], [-8.72, 3.88, 20.85], [-11.02, 6.51, 20.93], [-8.2, 6.5, 20.92], [-9.59, 7.41, 21.34], [-6.8, 6.43, 21.93], [-6.82, 1.63, 22.49], [-8.42, 4.12, 22.55], [-6.93, 4.96, 22.88], [-8.25, 2.45, 23.01], [-9.63, 7.74, 23.0], [-6.84, 7.74, 23.01], [-11.14, 2.46, 23.4], [-9.69, 4.9, 23.44], [-5.7, 4.67, 24.13], [-9.59, 1.6, 23.58], [-9.63, 6.46, 24.2], [-6.8, 7.3, 24.7], [-11.06, 6.43, 25.11], [-8.35, 6.82, 25.27], [-6.13, 3.73, 25.49], [-9.72, 1.56, 25.3], [-6.87, 1.0, 25.68], [-5.74, 2.16, 25.15], [-8.52, 0.63, 26.09], [-6.17, 6.38, 48.98], [-1.62, 4.39, 48.31], [-1.54, 0.36, 48.36], [-0.5, 6.11, 49.11], [-9.07, 0.36, 47.06], [-10.62, 6.32, 47.14], [-4.75, 6.36, 46.97], [-9.04, 4.56, 46.84], [-0.59, 6.4, 45.16], [-7.58, 4.37, 45.06], [-1.99, 4.34, 45.05], [-6.17, 6.19, 44.92], [-8.99, 4.25, 43.22], [-10.4, 2.42, 43.11], [-10.4, 6.3, 43.11], [-8.99, 0.6, 42.99], [-6.19, 6.41, 41.28], [-1.98, 4.36, 41.17], [-7.59, 4.36, 41.17], [-0.57, 6.18, 41.06], [-8.99, 0.38, 39.35], [-10.4, 6.3, 39.24], [-10.4, 2.42, 39.24], [-8.99, 4.47, 39.12], [-0.57, 6.41, 37.41], [-7.59, 4.36, 37.3], [-1.98, 4.36, 37.3], [-6.19, 6.18, 37.19], [-8.99, 4.25, 35.48], [-10.4, 2.42, 35.37], [-10.4, 6.3, 35.37], [-8.99, 0.6, 35.25], [-6.19, 6.41, 33.54], [-1.98, 4.36, 33.43], [-7.59, 4.36, 33.43], [-0.57, 6.18, 33.32], [-9.05, 0.36, 31.63], [-10.53, 6.32, 31.31], [-10.44, 2.42, 31.48], [-9.1, 4.51, 31.47], [-0.55, 6.12, 29.32], [-7.73, 4.43, 29.68], [-2.18, 4.22, 29.48], [-6.24, 6.28, 29.59], [-8.78, 4.23, 27.65], [-9.96, 2.53, 28.38], [-10.92, 5.32, 26.99], [-9.26, 0.35, 28.03], [-0.56, 2.51, 48.98], [-7.23, 0.52, 48.31], [-7.15, 4.23, 48.36], [-6.11, 2.24, 49.11], [-3.46, 4.23, 47.06], [-5.0, 2.44, 47.14], [-10.36, 2.49, 46.97], [-3.43, 0.69, 46.84], [-6.2, 2.52, 45.16], [-1.97, 0.5, 45.06], [-7.61, 0.47, 45.05], [-0.56, 2.32, 44.92], [-3.38, 0.38, 43.22], [-4.78, 6.3, 43.11], [-4.78, 2.42, 43.11], [-3.38, 4.47, 42.99], [-0.57, 2.54, 41.28], [-7.59, 0.49, 41.17], [-1.98, 0.49, 41.17], [-6.19, 2.31, 41.06], [-3.38, 4.25, 39.35], [-4.78, 2.42, 39.24], [-4.78, 6.3, 39.24], [-3.38, 0.6, 39.12], [-6.19, 2.54, 37.41], [-1.98, 0.49, 37.3], [-7.59, 0.49, 37.3], [-0.57, 2.31, 37.19], [-3.38, 0.38, 35.48], [-4.78, 6.3, 35.37], [-4.78, 2.42, 35.37], [-3.38, 4.47, 35.25], [-0.57, 2.54, 33.54], [-7.59, 0.49, 33.43], [-1.98, 0.49, 33.43], [-6.19, 2.31, 33.32], [-3.37, 4.22, 31.65], [-4.74, 2.38, 31.5], [-4.7, 6.29, 31.57], [-3.31, 0.57, 31.37], [-6.15, 2.7, 29.68], [-1.85, 0.19, 29.47], [-7.48, 0.68, 29.72], [-0.66, 2.21, 29.45], [-3.61, 0.7, 28.11], [-4.44, 6.36, 28.17], [-6.02, 4.17, 27.54], [-3.5, 4.48, 27.45]], "largest_force_eV_per_A": 0.041}, "notes_on_the_results": {"warnings": ["Alone, the slab of Si₃N₄ has states deep in its gap, as a face that isn't fully reconstructed does. Its bare levels, the dipole and the work may therefore be far from a real surface's, and so may the line-up where the crystals hardly bond.", "The joined cell has rearranged, moving an atom of In in CuInS₂ by 2.1 Å, and another search could end elsewhere."]}, "run_times": ["structure search with the learned potential PET-MAD and D3 (264 atoms): 1,465 s on 16 vCPUs (AMD EPYC).", "r²SCAN+rVV10 potentials and edges of a bulk crystal in our DFT code, 2 runs (8 to 28 atoms): 5 to 8 s each on 16 vCPUs (AMD EPYC).", "HSE06 band edges of a bulk crystal in our DFT code, 2 runs (8 to 28 atoms): 9 to 12 s each on 16 vCPUs (AMD EPYC).", "r²SCAN+rVV10 relaxation of a slab in our DFT code, 5 runs (96 to 264 atoms): 90 to 1,448 s each on 16 vCPUs (AMD EPYC, Intel Xeon).", "r²SCAN+rVV10 single point of a slab in our DFT code, 5 runs (96 to 264 atoms): 98 to 1,220 s each on 16 vCPUs (Intel Xeon)."]}